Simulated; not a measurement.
{"formula": "Sr2PdF6", "space_group": "Cmce", "property": "infrared spectrum", "method": {"name": "r²SCAN, from the harmonic vibrations at Γ and the Born charges", "program": "dft", "known_error": "In our tests of r²SCAN on 200 measured infrared and Raman lines of 41 crystals, half of the frequencies were within 1.6% and nine in ten within 7%, soft ones worst, but no intensity was compared with a measurement."}, "notes": ["By symmetry, the optical modes are 5Ag + 7B1g + 6B2g + 6B3g, seen in Raman spectra alone; 8B1u + 7B2u + 6B3u, seen in infrared spectra alone; and 6Au, seen in neither.", "Only a few kinds of bond are examined in naming a mode's motion, so it may also stretch others.", "The lines are at their harmonic, transverse frequencies. Stability away from Γ wasn't calculated. Intensities are areas, averaged over directions and for a mole of the formula as it's written. A relative one has the largest as 100, and is null where symmetry forbids the line. Brackets give the direction of the field that is absorbed. Only the main shares of the kinetic energy are given.", "The remaining notes are on the crystal's structure and ground state.", "In our tests on compounds of Rh, Ir, Pd, Pt or Au with oxygen or a halogen, the gap in r²SCAN was typically 30 to 50% narrower than HSE06's, which may itself be too wide."], "values": {"infrared_active_lines": 21, "strongest_line_cm-1": 299, "its_intensity_km_per_mol": 375, "total_intensity_km_per_mol": 1856, "highest_polar_longitudinal_frequency_cm-1": 568, "lines": [{"frequency_cm-1": 79, "symmetry": "B1g", "relative_intensity": null, "raman_active": true, "kinetic_energy": "F 78%, Sr 22%", "motion": "turns PdF₄ groups"}, {"frequency_cm-1": 85, "symmetry": "B1u (∥ c)", "relative_intensity": 4, "raman_active": false, "kinetic_energy": "Pd 43%, F 37%, Sr 19%", "motion": "shifts PdF₄ groups"}, {"frequency_cm-1": 86, "symmetry": "B2g", "relative_intensity": null, "raman_active": true, "kinetic_energy": "F 81%, Sr 19%", "motion": "turns PdF₄ groups"}, {"frequency_cm-1": 88, "symmetry": "B2u (∥ b)", "relative_intensity": 5, "raman_active": false, "kinetic_energy": "Pd 43%, F 38%, Sr 18%", "motion": "shifts PdF₄ groups"}, {"frequency_cm-1": 108, "symmetry": "B1g", "relative_intensity": null, "raman_active": true, "kinetic_energy": "Sr 61%, F 39%"}, {"frequency_cm-1": 110, "symmetry": "B2g", "relative_intensity": null, "raman_active": true, "kinetic_energy": "Sr 64%, F 36%"}, {"frequency_cm-1": 110, "symmetry": "Au", "relative_intensity": null, "raman_active": false, "kinetic_energy": "Sr 53%, Pd 26%, F 22%"}, {"frequency_cm-1": 112, "symmetry": "B3g", "relative_intensity": null, "raman_active": true, "kinetic_energy": "Sr 91%"}, {"frequency_cm-1": 116, "symmetry": "B1u (∥ c)", "relative_intensity": 2, "raman_active": false, "kinetic_energy": "Pd 63%, Sr 25%", "motion": "shifts PdF₄ groups"}, {"frequency_cm-1": 118, "symmetry": "B2u (∥ b)", "relative_intensity": 0, "raman_active": false, "kinetic_energy": "Pd 72%, Sr 16%", "motion": "shifts PdF₄ groups"}, {"frequency_cm-1": 118, "symmetry": "Au", "relative_intensity": null, "raman_active": false, "kinetic_energy": "Sr 42%, Pd 36%, F 22%", "motion": "shifts PdF₄ groups"}, {"frequency_cm-1": 147, "symmetry": "B1g", "relative_intensity": null, "raman_active": true, "kinetic_energy": "Sr 94%"}, {"frequency_cm-1": 149, "symmetry": "B1u (∥ c)", "relative_intensity": 0, "raman_active": false, "kinetic_energy": "Sr 80%"}, {"frequency_cm-1": 151, "symmetry": "B3u (∥ a)", "relative_intensity": 31, "raman_active": false, "kinetic_energy": "Sr 47%, Pd 30%, F 22%"}, {"frequency_cm-1": 170, "symmetry": "Ag", "relative_intensity": null, "raman_active": true, "kinetic_energy": "Sr 63%, F 37%"}, {"frequency_cm-1": 178, "symmetry": "B3u (∥ a)", "relative_intensity": 3, "raman_active": false, "kinetic_energy": "F 99%"}, {"frequency_cm-1": 180, "symmetry": "Ag", "relative_intensity": null, "raman_active": true, "kinetic_energy": "F 96%"}, {"frequency_cm-1": 183, "symmetry": "B2u (∥ b)", "relative_intensity": 2, "raman_active": false, "kinetic_energy": "Sr 81%"}, {"frequency_cm-1": 188, "symmetry": "B2g", "relative_intensity": null, "raman_active": true, "kinetic_energy": "Sr 97%"}, {"frequency_cm-1": 192, "symmetry": "Ag", "relative_intensity": null, "raman_active": true, "kinetic_energy": "F 100%"}, {"frequency_cm-1": 197, "symmetry": "B1u (∥ c)", "relative_intensity": 37, "raman_active": false, "kinetic_energy": "F 88%"}, {"frequency_cm-1": 210, "symmetry": "B3g", "relative_intensity": null, "raman_active": true, "kinetic_energy": "F 99%", "motion": "bends PdF₄ groups"}, {"frequency_cm-1": 219, "symmetry": "B1u (∥ c)", "relative_intensity": 11, "raman_active": false, "kinetic_energy": "F 79%", "motion": "bends PdF₄ groups"}, {"frequency_cm-1": 220, "symmetry": "B2u (∥ b)", "relative_intensity": 56, "raman_active": false, "kinetic_energy": "F 67%, Sr 32%"}, {"frequency_cm-1": 225, "symmetry": "B1g", "relative_intensity": null, "raman_active": true, "kinetic_energy": "F 84%, Sr 16%", "motion": "turns PdF₄ groups"}, {"frequency_cm-1": 225, "symmetry": "B2g", "relative_intensity": null, "raman_active": true, "kinetic_energy": "F 82%, Sr 18%", "motion": "turns PdF₄ groups"}, {"frequency_cm-1": 228, "symmetry": "Ag", "relative_intensity": null, "raman_active": true, "kinetic_energy": "F 69%, Sr 31%", "motion": "bends PdF₄ groups"}, {"frequency_cm-1": 228, "symmetry": "B3u (∥ a)", "relative_intensity": 4, "raman_active": false, "kinetic_energy": "F 86%", "motion": "bends PdF₄ groups"}, {"frequency_cm-1": 228, "symmetry": "B2u (∥ b)", "relative_intensity": 9, "raman_active": false, "kinetic_energy": "F 80%, Pd 16%", "motion": "bends PdF₄ groups"}, {"frequency_cm-1": 233, "symmetry": "B3g", "relative_intensity": null, "raman_active": true, "kinetic_energy": "F 98%"}, {"frequency_cm-1": 237, "symmetry": "B1g", "relative_intensity": null, "raman_active": true, "kinetic_energy": "F 96%"}, {"frequency_cm-1": 243, "symmetry": "B3u (∥ a)", "relative_intensity": 0, "raman_active": false, "kinetic_energy": "F 100%", "motion": "bends PdF₄ groups"}, {"frequency_cm-1": 245, "symmetry": "Au", "relative_intensity": null, "raman_active": false, "kinetic_energy": "F 86%", "motion": "bends PdF₄ groups"}, {"frequency_cm-1": 247, "symmetry": "B3g", "relative_intensity": null, "raman_active": true, "kinetic_energy": "F 95%", "motion": "turns PdF₄ groups"}, {"frequency_cm-1": 269, "symmetry": "B1u (∥ c)", "relative_intensity": 15, "raman_active": false, "kinetic_energy": "F 89%"}, {"frequency_cm-1": 280, "symmetry": "B2u (∥ b)", "relative_intensity": 35, "raman_active": false, "kinetic_energy": "F 85%", "motion": "bends PdF₄ groups"}, {"frequency_cm-1": 280, "symmetry": "B1u (∥ c)", "relative_intensity": 40, "raman_active": false, "kinetic_energy": "F 84%", "motion": "bends PdF₄ groups"}, {"frequency_cm-1": 280, "symmetry": "Au", "relative_intensity": null, "raman_active": false, "kinetic_energy": "F 95%", "motion": "bends PdF₄ groups"}, {"frequency_cm-1": 290, "symmetry": "B2g", "relative_intensity": null, "raman_active": true, "kinetic_energy": "F 98%"}, {"frequency_cm-1": 298, "symmetry": "B1g", "relative_intensity": null, "raman_active": true, "kinetic_energy": "F 97%"}, {"frequency_cm-1": 299, "symmetry": "B3u (∥ a)", "relative_intensity": 100, "raman_active": false, "kinetic_energy": "F 88%"}, {"frequency_cm-1": 335, "symmetry": "Au", "relative_intensity": null, "raman_active": false, "kinetic_energy": "F 100%"}, {"frequency_cm-1": 336, "symmetry": "B3g", "relative_intensity": null, "raman_active": true, "kinetic_energy": "F 99%"}, {"frequency_cm-1": 433, "symmetry": "B2g", "relative_intensity": null, "raman_active": true, "kinetic_energy": "F 100%", "motion": "stretches Pd–F antisymmetrically"}, {"frequency_cm-1": 434, "symmetry": "B1g", "relative_intensity": null, "raman_active": true, "kinetic_energy": "F 100%", "motion": "stretches Pd–F antisymmetrically"}, {"frequency_cm-1": 495, "symmetry": "Au", "relative_intensity": null, "raman_active": false, "kinetic_energy": "F 75%, Pd 25%", "motion": "stretches Pd–F antisymmetrically"}, {"frequency_cm-1": 498, "symmetry": "B2u (∥ b)", "relative_intensity": 43, "raman_active": false, "kinetic_energy": "F 74%, Pd 26%", "motion": "stretches Pd–F antisymmetrically"}, {"frequency_cm-1": 498, "symmetry": "B1u (∥ c)", "relative_intensity": 43, "raman_active": false, "kinetic_energy": "F 75%, Pd 25%", "motion": "stretches Pd–F antisymmetrically"}, {"frequency_cm-1": 508, "symmetry": "B3g", "relative_intensity": null, "raman_active": true, "kinetic_energy": "F 100%", "motion": "stretches Pd–F symmetrically"}, {"frequency_cm-1": 512, "symmetry": "Ag", "relative_intensity": null, "raman_active": true, "kinetic_energy": "F 99%", "motion": "stretches Pd–F symmetrically"}, {"frequency_cm-1": 530, "symmetry": "B3u (∥ a)", "relative_intensity": 55, "raman_active": false, "kinetic_energy": "F 75%, Pd 24%", "motion": "stretches Pd–F antisymmetrically"}]}, "structure": {"cell": {"a": 16.567, "b": 5.811, "c": 5.806}, "sites": [["Sr", "8d", 0.3362, 0, 0], ["Pd", "4a", 0, 0, 0], ["F", "8e", 0.25, 0.2417, 0.25], ["F", "16g", 0.0861, 0.1673, 0.8322]], "relaxed_in": "r²SCAN", "starting_structure": "a guess, made by putting other elements into another crystal's structure, and relaxing or resizing it with learned potentials"}, "ground_state": {"method": "r²SCAN", "program": "dft", "energy_above_hull_meV_per_atom": 1, "magnetic_order": "none"}, "notes_on_the_results": {"notes": ["The Born charges, as means over directions and each element's atoms, are 2.54 for Sr, 1.71 for Pd and −1.13 for F. A line's dipole needn't follow from the mean Born charges, since their principal values run from 0.68 to 2.26 for Pd and from −1.71 to −0.61 for F."]}, "run_times": {"this_property": ["r²SCAN DFPT Γ-point phonons, permittivity and Born charges with their ground state (18 atoms, 75 k-points, further k-points of its own for the field's response): 45 s on 16 vCPUs (AMD EPYC)."]}}